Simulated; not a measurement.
{"formula": "Rb4GeBr6", "space_group": "R-3c", "property": "Bader charges", "method": {"name": "r²SCAN+rVV10, with Bader's analysis of the density", "program": "our DFT code", "known_error": "In our tests on over 100 crystals, our DFT code's and VASP's mean charges of an element differed by 0.01 e in the median, and by about 0.3 e at most, in perchlorates, where our DFT code's match a calculation with all the electrons."}, "notes": ["A Bader charge is not an oxidation state: in a salt it's usually smaller, and in an alloy it also counts how the atoms share the space.", "Our own script averages the atoms' charges, and gives any maximum of the density on a bond between two like atoms of a non-metal or metalloid to those atoms.", "The remaining notes are on the crystal's structure and ground state.", "The gap of a halide in r²SCAN+rVV10 is typically 25 to 35% too narrow, by our tests."], "structure": {"cell": {"a": 12.949, "c": 16.217}, "sites": [["Rb", "6a", 0, 0, 0.25], ["Rb", "18e", 0.3787, 0, 0.25], ["Ge", "6b", 0, 0, 0], ["Br", "36f", 0.0311, 0.1923, 0.399]], "relaxed_in": "r²SCAN+rVV10", "starting_structure": "a guess, made by putting other elements into another crystal's structure, and relaxing or resizing it with learned potentials"}, "values": {"mean_charges_e": {"Rb": 0.84, "Ge": 0.98, "Br": -0.73}, "mean_basin_volumes_Å3": {"Rb": 28.5, "Ge": 17.9, "Br": 41.3}}, "ground_state": {"method": "r²SCAN+rVV10", "program": "our DFT code", "energy_above_hull_meV_per_atom": 0, "magnetic_order": "none"}, "notes_on_the_results": {"notes": ["The basins leave out 3% of the cell, where the density is under 0.001 electrons per bohr³."]}, "run_times": {"this_property": ["Our DFT code, r²SCAN+rVV10 single point with Bader charges (22 atoms, 54 k-points): 15 s on 16 vCPUs (Intel Xeon)."]}}